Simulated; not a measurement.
{"formula": "Y2MoO4(SeO3)2", "space_group": "P-1", "property": "effective masses", "method": {"name": "r²SCAN without spin–orbit coupling or phonons, as the bare bands' conductivity masses, averaged over each edge's carriers at 300 K", "program": "The DFT code and BoltzTraP2 26.3.1"}, "notes": ["A carrier's mass is the harmonic mean over directions.", "The distance to the next band is the least at one k-point, among the states within 0.1 eV of the edge.", "A density-of-states mass gives the effective density of states at 300 K, and can lie under the conductivity mass where a band isn't parabolic.", "Values are capped at 50 mₑ. A heavier mass is only rough, and the interpolation's noise can make it far too light.", "Coordinates of k are in the reciprocal axes of the conventional cell.", "The remaining notes are on the crystal's structure and ground state.", "In a wide-gap oxide of Ti, V, Nb, Ta, Mo or W, the gap in r²SCAN is typically 0 to 15% below the measured edge of absorption, by our tests."], "caution": "Some of these results are doubtful; see the notes after them.", "values": {"electron_mass_mₑ": 9.8, "electron_masses_by_direction_mₑ": {"at 12° from a": 5.3, "at 12° from the normal to the ac plane": 9.5, "normal to the ab plane": "over 50"}, "electron_density_of_states_mass_mₑ": 11, "effective_density_of_conduction_states_at_300_K_per_cm3": 9.1e+20, "conduction_bottom_at": "near k = (0.09, −0.21, 0.43)", "distance_to_the_next_conduction_band_eV": 0.0, "hole_mass_mₑ": 11, "hole_masses_by_direction_mₑ": {"at 5° from b": 7.0, "at 15° from the normal to the bc plane": 12, "at 11° from the normal to the ab plane": 24}, "hole_density_of_states_mass_mₑ": 9.7, "effective_density_of_valence_states_at_300_K_per_cm3": 7.6e+20, "valence_top_at": "Γ", "distance_to_the_next_valence_band_eV": 0.01}, "structure": {"cell": {"a": 5.29, "b": 6.729, "c": 12.158, "alpha": 86.07, "beta": 83.93, "gamma": 69.92}, "sites": [["Y", "2i", 0.0881, 0.3871, 0.3525], ["Y", "2i", 0.167, 0.1962, 0.0474], ["Mo", "2i", 0.3647, 0.7759, 0.4369], ["Se", "2i", 0.2578, 0.9229, 0.7743], ["Se", "2i", 0.4, 0.6044, 0.1319], ["O", "2i", 0.1145, 0.727, 0.7803], ["O", "2i", 0.1298, 0.9965, 0.9053], ["O", "2i", 0.1442, 0.622, 0.4717], ["O", "2i", 0.1699, 0.0298, 0.391], ["O", "2i", 0.177, 0.5601, 0.0463], ["O", "2i", 0.1881, 0.6681, 0.2482], ["O", "2i", 0.3442, 0.3442, 0.6519], ["O", "2i", 0.4124, 0.2198, 0.2014], ["O", "2i", 0.4441, 0.8381, 0.0793], ["O", "2i", 0.4834, 0.7855, 0.5657]], "relaxed_in": "r²SCAN", "starting_structure": "a guess, made by putting other elements into another crystal's structure, and relaxing or resizing it with learned potentials"}, "ground_state": {"method": "r²SCAN", "program": "dft", "energy_above_hull_meV_per_atom": 0, "magnetic_order": "none"}, "notes_on_the_results": {"notes": ["Electrons, whose edge lies at a point near k = (0.09, −0.21, 0.43): 5.34 mₑ at 12° from a, 9.54 at 12° from the normal to the ac plane and 72 normal to the ab plane, with a harmonic mean of 9.80. Their density-of-states mass, with all bands and valleys, is 11.0 mₑ. At the edge's own wavevector, the next band lies 0.15 eV higher. Among the states within 0.1 eV of the edge, that vertical distance falls to zero.", "HSE06 puts the valence top at zone-boundary point k = (0.5, 0.5, 0.5), so the holes' masses may differ from these."], "on_the_method": {"known_error": "We have no test on bands as narrow as its electrons' and holes', whose masses depend strongly on the functional, and whose real carriers often hop as small polarons."}}, "run_times": {"this_property": ["r²SCAN single point with band energies, 6 runs (30 atoms, 24 k-points): from 8 s (bands at 2 k-points) to 45 s (bands at 320 k-points) on 16 vCPUs (AMD EPYC), summing to 3.0 min.", "BoltzTraP2, band interpolation and Boltzmann transport (30 atoms, 6 bands, 493 irreducible k-points): 7 s on 4 vCPUs (AMD EPYC).", "Together these used 48 vCPU-minutes."]}}